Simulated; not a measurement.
{"formula": "TiMnGe", "space_group": "P-62m", "property": "magnetic ordering temperature, exchange couplings and magnons", "method": {"name": "r²SCAN linear response, with a classical Monte Carlo", "program": "The DFT code and UppASD 6.0.2"}, "notes": ["The spins are turned slightly, with all the electrons free to relax, and the energy is mapped on E = −Σ J e·e over pairs of unit vectors, so a positive J favours parallel spins.", "The model leaves out anisotropy, which can hold a collinear order against a small gain.", "The Curie–Weiss temperature is much rougher than an ordering temperature, and can have the wrong sign where couplings compete.", "A coupling's neighbours are the number of such pairs that an atom of its first site has, on average.", "The remaining notes are on the crystal's structure and ground state.", "r²SCAN can give a metal moments that are too large, or that the real one lacks, and can choose the wrong order.", "r²SCAN's large moments on Mn made several metals' volumes over 5% too large in our tests."], "caution": "Some of these results are doubtful; see the notes after them.", "values": {"curie_temperature_K": null, "mean_field_temperature_K": null, "curie_weiss_temperature_K": 643, "model_keeps_the_order": false, "magnon_bandwidth_meV": null, "mean_spins_with_what_they_induce_μB": {"Mn": 2.59}, "chief_couplings": [{"pair": "Mn–Mn", "distance_Å": 2.91, "neighbours": 2, "J_meV": -22.6}, {"pair": "Mn–Mn", "distance_Å": 3.62, "neighbours": 2, "J_meV": 70.2}, {"pair": "Mn–Mn", "distance_Å": 4.35, "neighbours": 4, "J_meV": 4.2}, {"pair": "Mn–Mn", "distance_Å": 4.64, "neighbours": 4, "J_meV": -10.6}, {"pair": "Mn–Mn", "distance_Å": 5.66, "neighbours": 8, "J_meV": 7.1}, {"pair": "Mn–Mn", "distance_Å": 7.23, "neighbours": 2, "J_meV": -4.4}, {"pair": "Mn–Mn", "distance_Å": 7.23, "neighbours": 4, "J_meV": 2.9}, {"pair": "Mn–Mn", "distance_Å": 7.54, "neighbours": 8, "J_meV": 3.3}, {"pair": "Mn–Mn", "distance_Å": 7.54, "neighbours": 4, "J_meV": -1.3}]}, "structure": {"cell": {"a": 6.621, "c": 3.616}, "sites": [["Ti", "3f", 0.4133, 0, 0], ["Mn", "3g", 0.7465, 0, 0.5], ["Ge", "1a", 0, 0, 0], ["Ge", "2d", "1/3", "2/3", 0.5]], "relaxed_in": "r²SCAN", "starting_structure": "a guess, made by putting other elements into another crystal's structure, and relaxing or resizing it with learned potentials"}, "ground_state": {"method": "r²SCAN", "program": "dft", "energy_above_hull_meV_per_atom": 0, "magnetic_order": "ferrimagnetic"}, "notes_on_the_results": {"notes": ["In this calculation it is a metal. The moment on Ti (0.73 μB) counts as induced, and not as a spin. Induced moments are by Hirshfeld's partitioning.", "All of one atom's couplings add up to: Mn +166 meV. The model fades them out between 12 and 24 Å, and each sum is of the faded ones, though the chief couplings are given whole.", "Cooled in UppASD, the model ends in a spiral or canted state, 18 meV per spin below this order. That gain is 17.7% of the cooled state's energy. In that state the Mn–Mn pairs at 2.91 Å that are parallel in this order have a mean cosine of −0.50, and the Mn–Mn pairs at 4.64 Å that are parallel in this order have a mean cosine of −0.50.", "In a classical Monte Carlo (UppASD) the cooled state orders at 336 K, against 782 K in mean field. Since that state isn't the collinear order that was calculated, neither of its temperatures is given as a value. Couplings from small turns may not hold so far from the calculated order, so they suggest only that turning some spins would lower it.", "The response is on a k-mesh of 896 points, with a smearing of 0.1 eV.", "A metal's distant couplings converge slowly. In our test on 142 metals of up to 16 atoms, by the force theorem, a k-mesh 1.5 times as fine, with the couplings faded out by 36 Å, changed the mean-field temperature by a median 1%. It changed those stiffnesses and magnon speeds that we would give as values by a median 3%, and one in ten by over 14%, and it reversed the order's stability against small turns in 9 of the metals.", "The remaining notes are on the crystal's structure and ground state.", "Learned potentials relaxed some other structures of this formula and put them higher, and DFT didn't calculate them, so one may still be lower."]}, "run_times": {"this_property": ["r²SCAN single point (9 atoms, 128 k-points, spin-polarised, light settings): 14 s on 4 vCPUs (Intel Xeon).", "r²SCAN single point with exchange couplings (9 atoms, 896 k-points, spin-polarised): 15 min on 16 vCPUs (Intel Xeon).", "UppASD, classical Heisenberg Monte Carlo temperature scan with the model's ground state (3 spins and 1,857 couplings per cell, supercells of some thousands of spins): 15 min on 4 vCPUs (AMD EPYC).", "Together these used 5.0 vCPU-hours."]}}